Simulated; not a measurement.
{"series": "Clusters of 6 atoms on TiN(111), with a full layer of NH in the places of the next N", "what_changes": "the metal", "about": "These values are gathered from the members' own records, and the series may have further members that aren't given here. A pair of members is compared in the methods that have both. The methods disagree on it if two put it in opposite orders, each by more than any stated margin, and it's otherwise too close to tell if one is within that margin. Signs are counted likewise. A percentage is null where the mean size is within the margin. Agreement between methods doesn't show that they're right.", "quantities": [{"quantity": "heaped less flat, for the whole cluster (positive if flat is lower), in eV", "methods_and_checks": ["Slab DFT in our DFT code, on the lowest flat and heaped clusters that a search with learned potentials and DFT found. Each semilocal method relaxed those, and any hybrid's or VASP's values are single points. A positive binding is a gain. One that breaks or much stretches a bond of the slab counts as reacted, and is used only where no other was found, or where most clusters react. A cluster is heaped if an atom sits on top of others, or stands over 1.2 Å above one and clearly further from the slab, so an upright one counts. Any other is called flat, and can be tilted, puckered or even three-dimensional. Either may be a saddle. This method missed our own marks against measurements. In r²SCAN+rVV10, dimers' binding on metals had a median error of 47% (0.09 eV; always guessing the measured median gives 34%), too strong in 6 of 14, with the right sign in 10 of 11 changes over 0.1 eV. Lone atoms' binding, nearly all on metals, had a median error of 26% (0.53 eV; always guessing the measured median gives 15%), too strong in 21 of 26, with the right sign in 48 of 62 changes over 0.1 eV. Whether the flat cluster of six is the lower gave the observed wetting in 50 of 59 pairs, and wrongly said 'wets' in 9 and 'does not wet' in 0, while guessing that metals alone are wetted gets 50. No nitride, silica or passivated face was among these. The search can miss a form's lowest cluster, and the slab, its mesh or a sheet's cell can be too small. A search of twice the effort from another seed, on 25 random pairs whose surface mostly stays intact, ended over 0.1 eV lower for 8 of 129 structures and as much higher for 1 (by at most 1.2 eV, or 11% of that one's binding against free atoms). It found 6 forms that the first hadn't, and missed 3. With a denser mesh (and a metal one layer thicker) or a wider sheet, the binding per atom of 12 clusters of four against free atoms moved by at most 0.09 eV (2%). Heaped less flat moved by at most 0.11 eV (10% of its mean size), but for one case whose new search missed the lowest heap, by 2.0 eV."], "members": [{"member": "Ag", "note": "Its own record lists doubts.", "r²SCAN+rVV10": -0.04, "PBEsol": -0.11}, {"member": "Al", "note": "A reacted structure lies 4.3 eV lower in r²SCAN+rVV10. Its own record lists doubts.", "r²SCAN+rVV10": -2.26, "RPBE": -2.68, "PBEsol": -1.6}, {"member": "Au", "note": "Its own record lists doubts.", "r²SCAN+rVV10": 0.1, "RPBE": 0.24, "PBEsol": -0.07}, {"member": "Mo", "note": "A reacted structure lies 7.3 eV lower in r²SCAN+rVV10. Its own record lists doubts.", "r²SCAN+rVV10": -4.19, "RPBE": -4.56, "PBEsol": -4.65}, {"member": "Nb", "note": "Its flat form's atoms differ in height by 1.2 Å, so that form isn't a level layer. A reacted structure lies 13.1 eV lower in r²SCAN+rVV10. Its own record lists doubts.", "r²SCAN+rVV10": -3.47}, {"member": "Pd", "note": "Its flat form's atoms differ in height by 1.0 Å, so that form isn't a level layer. Its own record lists doubts.", "r²SCAN+rVV10": -1.58, "PBEsol": -1.69}, {"member": "Sb", "note": "Its flat form's atoms differ in height by 1.2 Å, so that form isn't a level layer. In RPBE a structure is from another search. Its own record lists doubts.", "r²SCAN+rVV10": -1.56, "RPBE": -1.63, "PBEsol": -1.64}, {"member": "W", "note": "A reacted structure lies 7.1 eV lower in r²SCAN+rVV10. Its own record lists doubts.", "r²SCAN+rVV10": -4.89, "RPBE": -5.24, "PBEsol": -5.27}, {"member": "Zn", "note": "Its own record lists doubts.", "r²SCAN+rVV10": -0.57, "RPBE": -0.22, "PBEsol": -0.7}], "agreement": {"margin": 0.05, "all methods": {"on_each_member's_sign": {"agree": 6, "disagree": 1, "too_close_to_tell": 1}, "on_each_pair's_order": {"agree": 24, "disagree": 1, "too_close_to_tell": 3}}, "PBEsol against r²SCAN+rVV10": {"on_each_member's_sign": {"agree": 6, "disagree": 1, "too_close_to_tell": 1}, "on_each_pair's_order": {"agree": 24, "disagree": 1, "too_close_to_tell": 3}, "mean_difference": -0.0925, "mean_absolute_difference_as_percent_of_the_mean_size": 13.6, "mean_absolute_difference_in_changes_between_members_as_percent_of_their_mean_size": 15.9}, "RPBE against r²SCAN+rVV10": {"on_each_member's_sign": {"agree": 6, "disagree": 0}, "on_each_pair's_order": {"agree": 15, "disagree": 0}, "mean_difference": -0.12, "mean_absolute_difference_as_percent_of_the_mean_size": 12.5, "mean_absolute_difference_in_changes_between_members_as_percent_of_their_mean_size": 15.5}}}, {"quantity": "binding per atom, against lone adatoms, in eV", "methods_and_checks": ["Slab DFT in our DFT code, on the lowest flat and heaped clusters that a search with learned potentials and DFT found. Each semilocal method relaxed those, and any hybrid's or VASP's values are single points. A positive binding is a gain. One that breaks or much stretches a bond of the slab counts as reacted, and is used only where no other was found, or where most clusters react. A cluster is heaped if an atom sits on top of others, or stands over 1.2 Å above one and clearly further from the slab, so an upright one counts. Any other is called flat, and can be tilted, puckered or even three-dimensional. Either may be a saddle. This method missed our own marks against measurements. In r²SCAN+rVV10, dimers' binding on metals had a median error of 47% (0.09 eV; always guessing the measured median gives 34%), too strong in 6 of 14, with the right sign in 10 of 11 changes over 0.1 eV. Lone atoms' binding, nearly all on metals, had a median error of 26% (0.53 eV; always guessing the measured median gives 15%), too strong in 21 of 26, with the right sign in 48 of 62 changes over 0.1 eV. Whether the flat cluster of six is the lower gave the observed wetting in 50 of 59 pairs, and wrongly said 'wets' in 9 and 'does not wet' in 0, while guessing that metals alone are wetted gets 50. No nitride, silica or passivated face was among these. The search can miss a form's lowest cluster, and the slab, its mesh or a sheet's cell can be too small. A search of twice the effort from another seed, on 25 random pairs whose surface mostly stays intact, ended over 0.1 eV lower for 8 of 129 structures and as much higher for 1 (by at most 1.2 eV, or 11% of that one's binding against free atoms). It found 6 forms that the first hadn't, and missed 3. With a denser mesh (and a metal one layer thicker) or a wider sheet, the binding per atom of 12 clusters of four against free atoms moved by at most 0.09 eV (2%). Heaped less flat moved by at most 0.11 eV (10% of its mean size), but for one case whose new search missed the lowest heap, by 2.0 eV."], "members": [{"member": "Ag", "note": "Its own record lists doubts.", "r²SCAN+rVV10": 1.19, "RPBE": 0.92, "PBEsol": 1.1}, {"member": "Al", "note": "A reacted structure lies 4.3 eV lower in r²SCAN+rVV10. Its own record lists doubts.", "r²SCAN+rVV10": -0.34, "RPBE": -0.19, "PBEsol": -0.43}, {"member": "Au", "note": "Its own record lists doubts.", "r²SCAN+rVV10": 0.79, "RPBE": 0.61, "PBEsol": 0.72}, {"member": "Co", "note": "A reacted structure lies 3.6 eV lower in r²SCAN+rVV10. Its own record lists doubts.", "r²SCAN+rVV10": -0.04, "RPBE": 0.17}, {"member": "Cu", "note": "A reacted structure lies 0.8 eV lower in r²SCAN+rVV10. Its own record lists doubts.", "r²SCAN+rVV10": 0.47, "RPBE": 0.68, "PBEsol": 0.23}, {"member": "Fe", "note": "A reacted structure lies 2.2 eV lower in r²SCAN+rVV10. Its own record lists doubts.", "r²SCAN+rVV10": 0.19, "RPBE": 0.22}, {"member": "Ir", "note": "A reacted structure lies 2.7 eV lower in r²SCAN+rVV10. Its own record lists doubts.", "r²SCAN+rVV10": 1.63, "RPBE": 1.65, "PBEsol": 1.0}, {"member": "Mn", "note": "A reacted structure lies 5.0 eV lower in r²SCAN+rVV10. Its own record lists doubts.", "r²SCAN+rVV10": -0.02, "RPBE": 0.17, "PBEsol": 0.07}, {"member": "Mo", "note": "A reacted structure lies 7.3 eV lower in r²SCAN+rVV10. Its own record lists doubts.", "r²SCAN+rVV10": 0.95, "RPBE": 0.98, "PBEsol": 0.69}, {"member": "Nb", "note": "Its flat form's atoms differ in height by 1.2 Å, so that form isn't a level layer. A reacted structure lies 13.1 eV lower in r²SCAN+rVV10. Its own record lists doubts.", "r²SCAN+rVV10": 0.44, "RPBE": 0.41, "PBEsol": 0.19}, {"member": "Ni", "note": "A reacted structure lies 3.1 eV lower in r²SCAN+rVV10. Its own record lists doubts.", "r²SCAN+rVV10": 0.06, "RPBE": 0.1}, {"member": "Pd", "note": "Its flat form's atoms differ in height by 1.0 Å, so that form isn't a level layer. Its own record lists doubts.", "r²SCAN+rVV10": 1.13, "RPBE": 1.18, "PBEsol": 1.12}, {"member": "Pt", "note": "A reacted structure lies 0.8 eV lower in r²SCAN+rVV10. Its own record lists doubts.", "r²SCAN+rVV10": 1.74, "RPBE": 1.68, "PBEsol": 1.68}, {"member": "Rh", "note": "A reacted structure lies 2.1 eV lower in r²SCAN+rVV10. Its own record lists doubts.", "r²SCAN+rVV10": 1.09, "RPBE": 1.26, "PBEsol": 0.59}, {"member": "Ru", "note": "A reacted structure lies 4.0 eV lower in r²SCAN+rVV10. Its own record lists doubts.", "r²SCAN+rVV10": 0.95, "RPBE": 1.03, "PBEsol": 0.57}, {"member": "Sb", "note": "Its flat form's atoms differ in height by 1.2 Å, so that form isn't a level layer. In RPBE a structure is from another search. Its own record lists doubts.", "r²SCAN+rVV10": 1.85, "RPBE": 1.93, "PBEsol": 1.5}, {"member": "W", "note": "A reacted structure lies 7.1 eV lower in r²SCAN+rVV10. Its own record lists doubts.", "r²SCAN+rVV10": 1.22, "RPBE": 1.22, "PBEsol": 0.9}, {"member": "Zn", "note": "Its own record lists doubts.", "r²SCAN+rVV10": 0.42, "RPBE": 0.11, "PBEsol": 0.45}], "agreement": {"margin": 0.04, "RPBE against r²SCAN+rVV10": {"on_each_member's_sign": {"agree": 16, "disagree": 0, "too_close_to_tell": 2}, "on_each_pair's_order": {"agree": 133, "disagree": 10, "too_close_to_tell": 10}, "mean_difference": 0.0228, "mean_absolute_difference_as_percent_of_the_mean_size": 14.5, "mean_absolute_difference_in_changes_between_members_as_percent_of_their_mean_size": 22.2}, "PBEsol against r²SCAN+rVV10": {"on_each_member's_sign": {"agree": 14, "disagree": 0, "too_close_to_tell": 1}, "on_each_pair's_order": {"agree": 89, "disagree": 8, "too_close_to_tell": 8}, "mean_difference": -0.209, "mean_absolute_difference_as_percent_of_the_mean_size": 23.7, "mean_absolute_difference_in_changes_between_members_as_percent_of_their_mean_size": 32.8}}}, {"quantity": "energy per atom over the bulk metal, in eV", "methods_and_checks": ["Slab DFT in our DFT code, on the lowest flat and heaped clusters that a search with learned potentials and DFT found. Each semilocal method relaxed those, and any hybrid's or VASP's values are single points. A positive binding is a gain. One that breaks or much stretches a bond of the slab counts as reacted, and is used only where no other was found, or where most clusters react. A cluster is heaped if an atom sits on top of others, or stands over 1.2 Å above one and clearly further from the slab, so an upright one counts. Any other is called flat, and can be tilted, puckered or even three-dimensional. Either may be a saddle. This method missed our own marks against measurements. In r²SCAN+rVV10, dimers' binding on metals had a median error of 47% (0.09 eV; always guessing the measured median gives 34%), too strong in 6 of 14, with the right sign in 10 of 11 changes over 0.1 eV. Lone atoms' binding, nearly all on metals, had a median error of 26% (0.53 eV; always guessing the measured median gives 15%), too strong in 21 of 26, with the right sign in 48 of 62 changes over 0.1 eV. Whether the flat cluster of six is the lower gave the observed wetting in 50 of 59 pairs, and wrongly said 'wets' in 9 and 'does not wet' in 0, while guessing that metals alone are wetted gets 50. No nitride, silica or passivated face was among these. The search can miss a form's lowest cluster, and the slab, its mesh or a sheet's cell can be too small. A search of twice the effort from another seed, on 25 random pairs whose surface mostly stays intact, ended over 0.1 eV lower for 8 of 129 structures and as much higher for 1 (by at most 1.2 eV, or 11% of that one's binding against free atoms). It found 6 forms that the first hadn't, and missed 3. With a denser mesh (and a metal one layer thicker) or a wider sheet, the binding per atom of 12 clusters of four against free atoms moved by at most 0.09 eV (2%). Heaped less flat moved by at most 0.11 eV (10% of its mean size), but for one case whose new search missed the lowest heap, by 2.0 eV."], "members": [{"member": "Ag", "note": "Its own record lists doubts.", "r²SCAN+rVV10": 1.31, "RPBE": 0.76, "PBEsol": 1.28}, {"member": "Al", "note": "A reacted structure lies 4.3 eV lower in r²SCAN+rVV10. Its own record lists doubts.", "r²SCAN+rVV10": 0.52, "RPBE": 0.52, "PBEsol": 0.47}, {"member": "Au", "note": "Its own record lists doubts.", "r²SCAN+rVV10": 1.31, "RPBE": 0.72, "PBEsol": 1.29}, {"member": "Co", "note": "A reacted structure lies 3.6 eV lower in r²SCAN+rVV10. Its own record lists doubts.", "r²SCAN+rVV10": 1.9, "RPBE": 1.8}, {"member": "Cu", "note": "A reacted structure lies 0.8 eV lower in r²SCAN+rVV10. Its own record lists doubts.", "r²SCAN+rVV10": 1.58, "RPBE": 1.34, "PBEsol": 1.49}, {"member": "Fe", "note": "A reacted structure lies 2.2 eV lower in r²SCAN+rVV10. Its own record lists doubts.", "r²SCAN+rVV10": 1.82, "RPBE": 1.73}, {"member": "Ir", "note": "A reacted structure lies 2.7 eV lower in r²SCAN+rVV10. Its own record lists doubts.", "r²SCAN+rVV10": 2.95, "RPBE": 2.52, "PBEsol": 2.94}, {"member": "Mo", "note": "A reacted structure lies 7.3 eV lower in r²SCAN+rVV10. Its own record lists doubts.", "r²SCAN+rVV10": 2.46, "RPBE": 2.2, "PBEsol": 2.27}, {"member": "Nb", "note": "Its flat form's atoms differ in height by 1.2 Å, so that form isn't a level layer. A reacted structure lies 13.1 eV lower in r²SCAN+rVV10. Its own record lists doubts.", "r²SCAN+rVV10": 1.92, "RPBE": 1.75, "PBEsol": 1.76}, {"member": "Ni", "note": "A reacted structure lies 3.1 eV lower in r²SCAN+rVV10. Its own record lists doubts.", "r²SCAN+rVV10": 1.83, "RPBE": 1.72}, {"member": "Pd", "note": "Its flat form's atoms differ in height by 1.0 Å, so that form isn't a level layer. Its own record lists doubts.", "r²SCAN+rVV10": 1.81, "RPBE": 1.39, "PBEsol": 1.74}, {"member": "Pt", "note": "A reacted structure lies 0.8 eV lower in r²SCAN+rVV10. Its own record lists doubts.", "r²SCAN+rVV10": 2.16, "RPBE": 1.71, "PBEsol": 2.08}, {"member": "Rh", "note": "A reacted structure lies 2.1 eV lower in r²SCAN+rVV10. Its own record lists doubts.", "r²SCAN+rVV10": 2.42, "RPBE": 2.06, "PBEsol": 2.44}, {"member": "Ru", "note": "A reacted structure lies 4.0 eV lower in r²SCAN+rVV10. Its own record lists doubts.", "r²SCAN+rVV10": 2.8, "RPBE": 2.47, "PBEsol": 2.75}, {"member": "W", "note": "A reacted structure lies 7.1 eV lower in r²SCAN+rVV10. Its own record lists doubts.", "r²SCAN+rVV10": 3.03, "RPBE": 2.7, "PBEsol": 2.76}, {"member": "Zn", "note": "Its own record lists doubts.", "r²SCAN+rVV10": 1.05, "RPBE": 0.63, "PBEsol": 1.0}], "agreement": {"margin": 0.04, "RPBE against r²SCAN+rVV10": {"on_each_member's_sign": {"agree": 16, "disagree": 0}, "on_each_pair's_order": {"agree": 108, "disagree": 1, "too_close_to_tell": 11}, "mean_difference": -0.303, "mean_absolute_difference_as_percent_of_the_mean_size": 15.7, "mean_absolute_difference_in_changes_between_members_as_percent_of_their_mean_size": 25.2}, "PBEsol against r²SCAN+rVV10": {"on_each_member's_sign": {"agree": 13, "disagree": 0}, "on_each_pair's_order": {"agree": 73, "disagree": 1, "too_close_to_tell": 4}, "mean_difference": -0.0808, "mean_absolute_difference_as_percent_of_the_mean_size": 4.3, "mean_absolute_difference_in_changes_between_members_as_percent_of_their_mean_size": 9.6}}}]}